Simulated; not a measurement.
{"title": "Diffusion of Cu through Ta₂AlC, as an interstitial", "series": ["Cu in conducting carbides, between the sites", "Guests in Ta₂AlC, between the sites"], "method": "Plane-wave PAW DFT in our DFT code, in a neutral periodic cell of the ideal crystal, of fixed size, at 0 K, with no zero-point energy or spin–orbit coupling. The learned potential PET-OMat-S 1.0 proposed starting structures, and gives none of the values. r²SCAN relaxed them with quicker settings: a 2×2×2 k-mesh, a smearing of 0.2 eV, coarser grids, larger cores for a host's late metals, and plane waves that fade out around 390 eV. r²SCAN's energies are single points at those structures, on a 6×6×5 mesh (interpolated from a coarser one) with that cutoff at 450 eV and a search for lower electronic and magnetic states, and are extrapolated from a smearing of 0.1 eV to none. PBEsol, RPBE and optB86b-vdW gave single points on the coarse mesh, with spin only where r²SCAN has moments and with those structures stretched to each one's own lattice, and take r²SCAN's correction for the mesh. HSE06 did likewise at r²SCAN's lattice, for r²SCAN's lowest form and highest saddle alone, though a hybrid on so coarse a mesh is unreliable in a conductor. Tantalum has 13 valence electrons.", "search": "The potential found 14 forms and tried 40 paths between them. r²SCAN then made 12 relaxations, screened the saddles that could matter by single points, and made 7 climbing-image elastic bands, from bent starts. No saddle's vibrations were calculated. The search lets the guest push out a host atom that stays near, but adds no other defect to the ideal crystal. This is diffusion through the perfect lattice, while in a real film grain boundaries are often much faster.", "definitions": "The migration barrier is the highest saddle of the lowest path found on which the guest can travel without end, over the defect's lowest form. The highest saddle over the guest's own element is the solution energy plus the barrier. The guest comes from face-centred cubic Cu. The host's formation energy takes its carbon from diamond. A relaxation volume is by how much the defect would swell the crystal at a fixed shape (which the bulk modulus also assumes), and directions are on the conventional cell's three axes.", "known_errors": "Interstitials' barriers in compounds haven't been checked against measurements. In tests, a final mesh 1.6 times as dense moved 9 barriers by 0.01 eV on average (0.4% of their size, and 0.03 eV at most), and 21 vacancies' formation energies by 0.03 eV on average (1.4% of their size, and 0.13 eV at most). Cells of twice the size moved 14 barriers by 0.09 eV on average (3.0% of their size, and 0.39 eV at most), and 12 vacancies' formation energies by 0.07 eV on average (2.3% of their size, and 0.29 eV at most). VASP in our DFT code's place moved 7 barriers by 0.01 eV on average (0.3% of their size, and 0.02 eV at most), and 4 vacancies' formation energies by 0.01 eV on average (0.3% of their size, and 0.02 eV at most). The search can miss a lower path or form. Of 53 routes that a test searched again, twice as hard and with other potentials, 4 ended with a saddle or a resting form over 0.1 eV lower, and 2 with one that much higher, by up to 23% of the barrier. ", "host": {"name": "Ta₂AlC", "structure": "layered MAX phase", "space_group": "P6_3/mmc (194)", "r²SCAN lattice constants, Å": [3.076, 3.076, 13.93], "r²SCAN bulk modulus, GPa": 205, "supercell": "128 sites, at least 12.3 Å from their images", "formation energy, eV per atom": {"r²SCAN": -0.62, "PBEsol": -0.58, "RPBE": -0.56, "optB86b-vdW": -0.57}}, "values": {"migration barrier, eV": {"r²SCAN": 0.91, "PBEsol": 0.88, "RPBE": 0.78, "optB86b-vdW": 0.84, "HSE06": 0.88}, "solution energy, eV": {"r²SCAN": 0.7, "PBEsol": 0.69, "RPBE": 0.81, "optB86b-vdW": 0.71}, "highest saddle over the guest's own element, eV": {"r²SCAN": 1.6, "PBEsol": 1.57, "RPBE": 1.59, "optB86b-vdW": 1.55}, "directions": "That barrier is for travel within the (0 0 1) plane or any equivalent.", "migration barrier in all three dimensions (an upper bound), eV": {"r²SCAN": 8.1, "PBEsol": 8.08, "RPBE": 7.76, "optB86b-vdW": 7.93}, "agreement": "r²SCAN, PBEsol, RPBE and optB86b-vdW put the migration barrier from 0.78 to 0.91 eV, a spread of 14% of r²SCAN's value."}, "rates": {"about": "Each is log₁₀ of a rate in s⁻¹, as ν exp(−E/kT) with that functional's energy. ν is 2.7 THz, the frequency in a sine-shaped well of the limiting hop's r²SCAN height, length and mass. That leaves out the entropy and the number of equivalent hops, which can add two or more decades, and an error of 0.1 eV is 0.75 decades at 400 °C.", "one interstitial's passages over the highest saddle": {"100 °C": {"r²SCAN": 0.2, "PBEsol": 0.5, "RPBE": 1.9, "optB86b-vdW": 1.1}, "400 °C": {"r²SCAN": 5.6, "PBEsol": 5.8, "RPBE": 6.6, "optB86b-vdW": 6.2}, "800 °C": {"r²SCAN": 8.2, "PBEsol": 8.3, "RPBE": 8.8, "optB86b-vdW": 8.5}}}, "the lowest form, in r²SCAN": {"form": "The guest lies off the sites, 1.77 Å from the nearest.", "guest's nearest atoms' distances, Å": {"Al": [2.21, 2.22, 2.22], "Ta": [2.8, 2.8, 2.81, 2.81, 2.81, 2.81]}, "guest's moment, μB": 0.0, "relaxation volume, Å³": 7.9, "atoms around the guest (x y z from it, Å)": "Al 0.00 -2.21 0.00; Al -1.91 1.13 0.00; Al 1.91 1.14 0.00; Ta 0.00 1.77 -2.18; Ta 0.00 1.77 2.18; Ta 1.53 -0.88 -2.18; Ta -1.53 -0.88 -2.18; Ta 1.53 -0.88 2.18; Ta -1.53 -0.88 2.18; C 0.00 0.01 -3.46; C 0.00 0.01 3.46"}, "the highest saddle, in r²SCAN": {"on a hop in which": "the guest moves 3.08 Å", "guest's nearest atoms' distances, Å": {"Al": [2.21, 2.49, 2.52], "Ta": [2.54, 2.54]}, "guest's moment, μB": 0.0, "relaxation volume, Å³": 9.4, "atoms around the guest (x y z from it, Å)": "Al 1.93 1.08 0.00; Al -2.47 0.30 0.00; Al -0.91 -2.35 0.00; Ta -0.94 -0.59 2.28; Ta -0.94 -0.59 -2.28; Ta 0.64 2.11 2.20; Ta 0.64 2.11 -2.20; Al -0.94 2.97 0.00; Ta 2.19 -0.57 2.19; Ta 2.19 -0.57 -2.19; Al 2.15 -2.40 0.00"}, "path": {"about": "Energies here are r²SCAN's with the quicker settings, over form A, which is the lowest with the final ones. These hops can be repeated without end, and each round advances the guest by 3.08 Å along [0 1 0] on average.", "forms": {"A": {"energy, eV": 0.0, "form": "The guest lies off the sites, 1.77 Å from the nearest."}}, "hops": [{"from": "A", "to": "A", "in which": "the guest moves 3.08 Å", "top, eV": 0.93}]}, "run_times": ["r²SCAN relaxation of the perfect supercell, in our DFT code (128 atoms): 80 s on 16 vCPUs (AMD EPYC).", "r²SCAN single points at the full cutoff, on the fine mesh with a search for lower electronic states, and on the coarse mesh, in our DFT code, 4 runs (128 to 129 atoms): 339 to 535 s each on 32 vCPUs (AMD EPYC, Intel Xeon).", "single points in PBEsol, RPBE, optB86b-vdW, in our DFT code, 2 runs (128 to 129 atoms): 121 to 734 s each on 8 vCPUs (AMD EPYC).", "relaxations of a reference crystal or molecule in each functional, in our DFT code, 10 runs (1 to 8 atoms): 5 to 43 s each on 8 vCPUs (AMD EPYC).", "a search for forms and paths with the learned potential PET-OMat-S 1.0, which only proposes structures (129 atoms): 1,185 s on 8 vCPUs (AMD EPYC).", "a stretch of the search for the lowest path, which is many r²SCAN relaxations and elastic bands, in our DFT code, 3 runs (129 atoms): 2 to 4,326 s each on 16 vCPUs (AMD EPYC).", "single points in HSE06, in our DFT code (129 atoms): 54 s on one H200."]}